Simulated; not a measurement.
{"formula": "Cs3NaIrO4", "space_group": "C2/c", "property": "effective masses", "method": {"name": "r²SCAN without spin–orbit coupling or phonons, as the bare bands' conductivity masses, averaged over each edge's carriers at 300 K", "program": "The DFT code and BoltzTraP2 26.3.1"}, "notes": ["A carrier's mass is the harmonic mean over directions.", "The distance to the next band is the least at one k-point, among the states within 0.1 eV of the edge.", "Spin–orbit coupling on its heavy atoms can change the masses markedly.", "The moments are held in their order, which a real crystal may have lost at 300 K. Another order, even of nearly the same energy, can halve or double a heavy mass.", "Values are capped at 50 mₑ. A heavier mass is only rough, and the interpolation's noise can make it far too light.", "Coordinates of k are in the reciprocal axes of the conventional cell.", "The remaining notes are on the crystal's structure and ground state.", "The magnetic orders were compared without spin–orbit coupling, which is strong on Ir, and can change which is lowest.", "r²SCAN can choose the wrong magnetic order, or give one to a crystal that really has none."], "caution": "Some of these results are doubtful; see the notes after them.", "values": {"electron_mass_mₑ": 15, "electron_masses_by_direction_mₑ": {"at 18° from [101]": 9.8, "along b": 16, "at 8° from [10−1]": 26}, "electron_density_of_states_mass_mₑ": 9.0, "effective_density_of_conduction_states_at_300_K_per_cm3": 6.8e+20, "conduction_bottom_at": "zone-boundary point k = (0.5, 0.5, −0.5)", "distance_to_the_next_conduction_band_of_its_spin_eV": 0.0, "hole_mass_mₑ": "over 50", "hole_masses_by_direction_mₑ": {"at 2° from [101]": 36, "at 24° from [10−1]": "over 50", "along b": "over 50"}, "hole_density_of_states_mass_mₑ": 15, "effective_density_of_valence_states_at_300_K_per_cm3": 1.4e+21, "valence_top_at": "zone-boundary point k = (0.5, 0.5, 0)", "distance_to_the_next_valence_band_of_its_spin_eV": 0.46}, "structure": {"cell": {"a": 10.879, "b": 11.039, "c": 6.859, "beta": 96.5}, "sites": [["Cs", "4e", 0, 0.0979, 0.25], ["Cs", "8f", 0.1631, 0.4207, 0.4354], ["Na", "4e", 0, 0.7729, 0.25], ["Ir", "4c", 0.25, 0.25, 0], ["O", "8f", 0.0935, 0.3262, 0.0178], ["O", "8f", 0.1656, 0.1141, 0.8733]], "relaxed_in": "r²SCAN", "starting_structure": "a guess, made by putting other elements into another crystal's structure, and relaxing or resizing it with learned potentials"}, "ground_state": {"method": "r²SCAN", "program": "dft", "energy_above_hull_meV_per_atom": 0, "magnetic_order": "antiferromagnetic"}, "notes_on_the_results": {"notes": ["Holes, whose edge lies at the zone-boundary point k = (0.5, 0.5, 0): 35.7 mₑ at 2° from [101], 110 at 24° from [10−1] and 120 along b, with a harmonic mean of 66. Their density-of-states mass, with all bands and valleys, is 14.7 mₑ. At the edge's own wavevector, the next band of its spin lies 0.50 eV lower. Among the states within 0.1 eV of the edge, that vertical distance falls to about 0.46 eV.", "The gap of these bands, 1.13 eV, is well under HSE06's, 2.43, so their edges may be other states than the real ones, or have other shapes.", "The remaining notes are on the crystal's structure and ground state.", "Without a U, the gap in r²SCAN of a compound with moments on an open d shell can be several times too narrow."], "on_the_method": {"known_error": "We have no test on magnets or on bands as narrow as its electrons' and holes', whose masses depend strongly on the functional, and whose real carriers often hop as small polarons."}}, "run_times": {"this_property": ["r²SCAN single point with band energies, 4 runs (18 atoms, 108 k-points, spin-polarised): from 31 s (bands at 240 k-points) to 45 s (bands at 320 k-points) on 16 vCPUs, summing to 2.7 min.", "BoltzTraP2, band interpolation and Boltzmann transport (18 atoms, 10 bands, 274 irreducible k-points): 4 s on 4 vCPUs (AMD EPYC).", "Together these used 43 vCPU-minutes."]}}